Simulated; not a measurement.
{"material": "C2/c Bi₂Se₃O₁₀(110) on R-3m YOF(01-12)", "family": "junctions of semiconductors and insulators", "design": {"substrate": "YOF", "film": "Bi2Se3O10", "fit": 1}, "method": "One abrupt interface between two stoichiometric slabs in vacuum, at 0 K, with the film strained to the substrate. Indices are on the axes of each space group's standard setting. Each crystal was relaxed beforehand in r²SCAN+rVV10 in VASP. The learned potential PET-MAD ranked its faces and endings, and with D3 chose the arrangement, and but for magnetic metals and some other magnets set the film's thinning and inner displacements and each slab's far face, which DFT holds as they are. r²SCAN+rVV10 in our DFT code (PAW, 480 eV, dipole correction) relaxed up to 6 Å on each side of the interface, and the same atoms of each slab alone, for up to three pairs of endings. The values are those of the pair with the highest work of separation less the cost of its two cuts, which is the potential's less what the bare slabs gain in DFT. Band edges are those of the unstrained bulk crystals in HSE06, plus any spin–orbit shift, lined up by the atoms' potentials in each slab's middle, and followed to the interface along any field there. The spin–orbit shifts of Bi₂Se₃O₁₀ are HSE06's own, on that build. They're how far the whole zone's edges move, against the mean potential, when the coupling is turned on. The spin–orbit shifts of YOF are from r²SCAN in VASP.", "check_against_measurements": {"summary": "The valence offsets were compared with published measurements on 103 pairs, whatever face was measured, and the conduction offsets on 40, many of them derived from measured gaps. They were 0.91 and 0.93 eV off (root mean square). Half of the valence offsets were within 0.38 eV, but 19 missed by over 1 eV, and the worst by 3.9 eV. Sorted afterwards, those with a face that is said to be made neutral by a partly filled plane, or with a warning of a field, did no better than predicting no change, and those with a gap of over 6 eV were about 1.2 eV off. The work and the dipole are unchecked. About a fifth of the library was added after this comparison: most of its magnets, ordered alloys and semimetals, every crystal of over 24 atoms, and those with Pr, Nd or a noble gas.", "properties": {"valence offset": {"bar": "missed, with a mean error in a change of 0.92 eV, against a bar of 0.35 and 1.76 for predicting no change", "least_change_taken_as_resolved": "0.95 eV"}, "conduction offset": {"bar": "missed, with a mean error in a change of 0.70 eV, against a bar of 0.35 and 1.42 for predicting no change", "least_change_taken_as_resolved": "0.95 eV"}}}, "known_limit": "Our DFT code often warns that a k-mesh, which is shifted off Γ, lacks the crystal's symmetry. For 107 bulk crystals with that warning, the HSE06 gaps were within 0.1 eV of VASP's. Its effect on the slabs is untested.", "warnings": ["Only those faces of Bi₂Se₃O₁₀ that have small cells were tried, so it may have one of lower energy.", "Nothing tests how far the two crystals would react in time, or whether this interface could be grown. Other faces, endings or oxygen contents can give very different values."], "caution": "Some of these results are doubtful; see the notes after them.", "substrate": {"formula": "YOF", "space_group": "R-3m", "lattice_lengths_A": [3.786, 3.786, 18.832], "face": "(01-12)", "cells_in_the_ending": 1, "outer_planes_before_relaxing": "OF, Y₂ at 0.8 Å, OF at 1.6 Å", "on_the_relaxed_bare_face": "each element's outermost atom lies at a depth of 0.0 Å for F, 0.1 Å for O and 0.9 Å for Y", "hse06_gap_eV": 6.66, "r2scan_rvv10_gap_without_spin_orbit_coupling_eV": 5.47, "spin_orbit_coupling_included": true, "bare_ionisation_energy_eV": 7.59, "bare_electron_affinity_eV": 0.93}, "film": {"formula": "Bi2Se3O10", "space_group": "C2/c", "lattice_lengths_A": [15.754, 7.417, 8.029], "face": "(110)", "cells_in_the_ending": 1, "outer_planes_before_relaxing": "O, O at 0.3 Å, Se at 0.6 Å, O at 1.0 Å (the cut goes through a plane of O₂, and leaves it partly filled, with O)", "on_the_relaxed_bare_face": "each element's outermost atom lies at a depth of 0.0 Å for O, 0.4 Å for Se and 1.9 Å for Bi", "note": "The lattice lengths are the unstrained crystal's, and the bare levels the strained film's.", "hse06_gap_eV": 4.45, "r2scan_rvv10_gap_without_spin_orbit_coupling_eV": 3.95, "spin_orbit_coupling_included": true, "bare_ionisation_energy_eV": 7.93, "bare_electron_affinity_eV": 3.48}, "fit": "2 cells of Bi₂Se₃O₁₀(110) on 5 of YOF(01-12), with [001] along [20-2-1], in 125.8 Å² and 360 atoms; the film is strained by +0.8% and −4.8% in the plane and +2.6% along its normal", "values": {"valence_offset_eV": 0.42, "conduction_offset_eV": -1.79, "work_of_separation_J_per_m2": 0.6, "shortest_distance_across_A": 2.17, "interface_dipole_eV": 0.76, "alignment": "straddling (type I), with the lower conduction edge in Bi₂Se₃O₁₀ and the higher valence edge in Bi₂Se₃O₁₀"}, "standard_errors": {}, "definitions": {"valence_offset_eV": "The film's valence edge less the substrate's.", "conduction_offset_eV": "The film's conduction edge less the substrate's.", "work_of_separation_J_per_m2": "The energy to part the interface into two relaxed slabs, with the film still strained.", "shortest_distance_across_A": "The shortest distance between an atom of the substrate and one of the film.", "interface_dipole_eV": "How far joining raises the film's levels against the substrate's, from where a common vacuum level puts them."}, "search": ["the learned potential PET-MAD, with D3's dispersion, relaxed 32 placings, and has a work of separation of 0.63 J/m² for this one", "YOF ends, before relaxing and in one cell of its face, in OF, Y₂ at 0.8 Å, OF at 1.6 Å", "Bi₂Se₃O₁₀ ends, before relaxing and in one cell of its face, in O, O at 0.3 Å, Se at 0.6 Å, O at 1.0 Å (the cut goes through a plane of O₂, and leaves it partly filled, with O)"], "other_endings": [], "bonding": "shortest distance across 2.17 Å (Bi–O, the film's atom first); contacts within 1.17 times their covalent radii and 0.7 Å of both atoms' shortest: Bi–O 1.6 per nm² at 2.17–2.19 Å, O–Y 4.0 per nm² at 2.36–2.64 Å", "structure": {"cell_A": [[3.786, 6.647, 0.0], [-15.144, 6.647, 0.0], [0.0, 0.0, 53.76]], "symbols": "O F Y Y F O O F Y Y F O O F Y Y F O O F Y Y F O O F Y Y F O O F Y Y F O O F Y Y F O O F Y Y F O O F Y Y F O O F Y Y F O O F Y Y F O O F Y Y F O O F Y Y F O O F Y Y F O O F Y Y F O O F Y Y F O O F Y Y F O O F Y Y F O O F Y Y F O O F Y Y F O O F Y Y F O O F Y Y F O O F Y Y F O O F Y Y F O O F Y Y F O O F Y Y F O O F Y Y F O O F Y Y F O O F Y Y F O O F Y Y F O O O Se O Bi Se O O O O Se O O O Bi Bi O O O Se O O O O Se Bi O Se O O O O Se O Bi Se O O O O Se O O O Bi Bi O O O Se O O O O Se Bi O Se O O O O Se O Bi Se O O O O Se O O O Bi Bi O O O Se O O O O Se Bi O Se O O O O Se O Bi Se O O O O Se O O O Bi Bi O O O Se O O O O Se Bi O Se O O O O Se O Bi Se O O O O Se O O O Bi Bi O O O Se O O O O Se Bi O Se O O O O Se O Bi Se O O O O Se O O O Bi Bi O O O Se O O O O Se Bi O Se O O", "substrate_atoms": 180, "positions_from_the_learned_potential_A": [[-11.36, 11.25, 7.51], [-9.47, 7.9, 7.37], [-11.35, 9.19, 8.25], [-9.46, 12.16, 8.27], [-7.57, 6.92, 8.98], [-9.46, 10.01, 9.09], [-9.46, 12.38, 10.52], [-11.36, 8.92, 10.61], [-9.46, 10.25, 11.31], [-11.36, 6.62, 11.38], [-9.46, 7.96, 12.08], [-7.57, 11.14, 12.16], [-11.36, 6.83, 13.65], [-9.47, 9.98, 13.71], [-11.36, 11.33, 14.4], [-9.47, 7.71, 14.5], [-7.57, 9.06, 15.19], [-9.47, 12.21, 15.25], [-9.47, 7.91, 16.75], [-11.36, 11.06, 16.81], [-9.47, 12.41, 17.5], [-11.36, 8.79, 17.6], [-9.47, 10.14, 18.29], [-11.36, 6.64, 18.35], [-11.36, 9.0, 19.83], [-9.45, 12.13, 19.93], [-11.35, 6.86, 20.56], [-9.46, 9.84, 20.64], [-7.48, 11.17, 21.36], [-9.46, 7.69, 21.45], [-9.52, 10.14, 22.79], [-15.07, 6.65, 23.02], [-9.53, 7.89, 23.7], [-11.34, 10.93, 23.71], [-9.4, 12.18, 24.6], [-7.66, 8.92, 24.24], [-7.57, 11.25, 7.51], [-5.68, 7.9, 7.37], [-7.57, 9.19, 8.25], [-9.46, 5.51, 8.27], [-3.79, 6.92, 8.98], [-5.68, 10.01, 9.09], [-9.46, 5.73, 10.52], [-7.57, 8.92, 10.61], [-5.68, 10.25, 11.31], [-7.57, 6.62, 11.38], [-5.68, 7.96, 12.08], [-7.57, 4.49, 12.16], [-7.57, 6.83, 13.65], [-5.68, 9.98, 13.71], [-7.57, 11.33, 14.4], [-5.68, 7.71, 14.5], [-3.79, 9.06, 15.19], [-9.47, 5.57, 15.25], [-5.68, 7.91, 16.75], [-7.57, 11.06, 16.81], [-9.47, 5.76, 17.5], [-7.57, 8.79, 17.6], [-5.68, 10.14, 18.29], [-7.57, 6.64, 18.35], [-7.56, 8.97, 19.84], [-9.47, 5.49, 19.88], [-7.57, 6.81, 20.6], [-5.64, 9.83, 20.72], [-7.59, 4.57, 21.38], [-5.7, 7.69, 21.46], [-5.54, 9.96, 22.98], [-11.47, 6.58, 22.88], [-5.75, 7.88, 23.77], [-7.64, 10.95, 23.59], [-9.66, 5.58, 24.18], [-3.79, 8.78, 24.98], [-7.57, 4.6, 7.51], [-1.89, 7.9, 7.37], [-3.78, 9.19, 8.25], [-5.68, 5.51, 8.27], [-0.0, 6.92, 8.98], [-5.68, 3.37, 9.09], [-5.68, 5.73, 10.52], [-3.78, 8.92, 10.61], [-5.68, 3.61, 11.31], [-3.79, 6.62, 11.38], [-1.89, 7.96, 12.08], [-3.79, 4.49, 12.16], [-3.79, 6.83, 13.65], [-5.68, 3.33, 13.71], [-7.57, 4.68, 14.4], [-1.89, 7.71, 14.5], [-3.79, 2.41, 15.19], [-5.68, 5.57, 15.25], [-1.89, 7.91, 16.75], [-7.57, 4.41, 16.81], [-5.68, 5.76, 17.5], [-3.79, 8.79, 17.6], [-5.68, 3.49, 18.29], [-3.79, 6.64, 18.35], [-3.76, 8.95, 19.87], [-5.63, 5.46, 19.94], [-3.79, 6.84, 20.62], [-5.71, 3.2, 20.77], [-3.79, 4.52, 21.54], [-1.87, 7.71, 21.55], [-5.84, 3.38, 23.04], [-7.5, 6.48, 23.11], [-1.86, 7.91, 23.83], [-7.66, 4.33, 23.98], [-5.58, 5.49, 24.69], [-3.77, 2.27, 24.43], [0.0, 4.6, 7.51], [-13.25, 7.9, 7.37], [0.0, 2.54, 8.25], [1.89, 5.51, 8.27], [-11.36, 6.92, 8.98], [1.9, 3.37, 9.09], [1.89, 5.73, 10.52], [0.0, 2.28, 10.61], [1.89, 3.61, 11.31], [-11.36, 13.27, 11.38], [-13.25, 7.96, 12.08], [-11.36, 11.14, 12.16], [0.0, 0.18, 13.65], [1.89, 3.33, 13.71], [0.0, 4.68, 14.4], [-13.25, 7.71, 14.5], [-11.36, 9.06, 15.19], [1.89, 5.57, 15.25], [-13.25, 7.91, 16.75], [0.0, 4.41, 16.81], [1.89, 5.76, 17.5], [0.0, 2.14, 17.6], [1.89, 3.49, 18.29], [-11.36, 13.29, 18.35], [-0.03, 2.35, 19.85], [1.88, 5.53, 19.88], [-0.01, 0.21, 20.6], [-13.27, 9.89, 20.67], [-11.43, 11.26, 21.38], [-13.25, 7.76, 21.39], [1.85, 3.43, 22.9], [0.01, 6.56, 23.14], [-13.15, 7.94, 23.63], [0.08, 4.37, 23.87], [2.05, 5.57, 24.51], [-11.35, 8.88, 24.42], [-3.78, 4.6, 7.51], [-1.89, 1.25, 7.37], [-3.78, 2.54, 8.25], [-1.89, 5.51, 8.27], [-0.0, 0.27, 8.98], [-1.89, 3.37, 9.09], [-1.89, 5.73, 10.52], [-3.78, 2.28, 10.61], [-1.89, 3.61, 11.31], [-0.0, 6.62, 11.38], [-1.89, 1.32, 12.08], [-0.0, 4.49, 12.16], [0.0, 6.83, 13.65], [-1.89, 3.33, 13.71], [-3.79, 4.68, 14.4], [-1.89, 1.06, 14.5], [-0.0, 2.41, 15.19], [-1.89, 5.57, 15.25], [-1.89, 1.26, 16.75], [-3.79, 4.41, 16.81], [-1.89, 5.76, 17.5], [-3.79, 2.14, 17.6], [-1.89, 3.49, 18.29], [-0.0, 6.64, 18.35], [-3.79, 2.36, 19.89], [-1.93, 5.5, 19.95], [-0.0, 6.85, 20.61], [-1.87, 3.21, 20.75], [0.0, 4.62, 21.41], [-1.9, 1.07, 21.5], [-1.75, 3.41, 23.03], [-3.83, 6.68, 23.06], [-1.85, 1.27, 23.78], [-3.82, 4.31, 23.78], [-2.1, 5.6, 24.61], [0.28, 2.17, 24.74], [-0.48, 4.13, 46.39], [1.5, 5.88, 45.91], [1.19, 4.27, 46.02], [-1.16, 1.39, 44.88], [-1.46, 3.59, 44.45], [-14.97, 6.92, 44.94], [-3.87, 4.63, 44.56], [-13.71, 7.92, 44.52], [-6.04, 2.95, 44.68], [0.88, 4.04, 44.25], [-4.64, 3.34, 43.91], [-1.36, 5.94, 43.78], [-3.53, 2.12, 44.0], [3.46, 6.13, 43.48], [1.25, 6.57, 43.36], [-13.24, 9.27, 42.77], [-0.38, 2.78, 42.4], [-3.29, 7.02, 42.11], [-5.11, 3.47, 42.32], [-1.95, 6.07, 42.22], [1.75, 4.96, 41.66], [-0.72, 6.69, 41.36], [-2.05, 1.05, 41.42], [-2.49, 4.61, 41.7], [-1.04, 2.27, 40.89], [-10.64, 12.08, 40.83], [0.34, 1.31, 40.37], [1.28, 5.31, 40.01], [-12.07, 8.87, 39.95], [0.62, 3.81, 39.61], [-4.18, 3.68, 39.67], [2.84, 5.26, 39.34], [-4.83, 2.17, 39.28], [-3.88, 6.18, 38.91], [-13.78, 8.67, 38.48], [-2.51, 5.25, 38.32], [-1.07, 2.65, 37.97], [-1.53, 6.57, 37.93], [0.98, 7.18, 37.7], [-5.2, 2.53, 37.58], [-1.58, 1.41, 37.02], [1.61, 3.91, 36.94], [-0.17, 0.57, 36.8], [-3.13, 4.8, 36.79], [-11.03, 11.5, 36.49], [-0.93, 7.57, 36.01], [-12.62, 7.63, 35.72], [-0.44, 5.2, 35.71], [-2.22, 1.86, 35.56], [0.97, 4.37, 35.49], [-4.88, 3.25, 34.93], [2.19, 5.24, 34.81], [-10.43, 12.49, 34.58], [0.46, 3.13, 34.54], [-13.24, 7.17, 34.19], [-1.97, 3.75, 34.03], [-2.4, 6.25, 33.6], [-5.25, 3.61, 33.23], [0.33, 7.16, 33.17], [-2.12, 8.75, 32.83], [-1.24, 1.97, 32.89], [-3.68, 3.55, 32.56], [1.9, 7.11, 32.5], [-0.95, 4.48, 32.14], [-1.39, 6.96, 31.71], [0.41, 3.45, 31.6], [-13.32, 7.42, 31.18], [1.43, 4.7, 31.08], [-11.11, 11.92, 30.64], [1.47, 7.4, 30.84], [-13.77, 6.33, 30.03], [-5.02, 2.26, 30.18], [-2.78, 5.5, 29.85], [-0.26, 2.85, 30.17], [-2.5, 3.0, 29.86], [2.04, 5.69, 29.23], [-0.14, 5.4, 28.73], [-12.72, 10.15, 28.4], [-14.53, 6.97, 28.72], [-5.61, 2.84, 28.76], [-2.81, 1.24, 28.44], [-4.48, 3.89, 28.22], [-1.6, 3.5, 27.86], [-2.13, 8.28, 27.68], [-1.09, 5.16, 27.37], [0.2, 2.25, 26.9], [-0.02, 4.36, 26.23], [-3.26, 1.63, 26.8], [-0.21, 6.87, 26.24], [-1.66, 1.29, 26.14], [-6.16, 10.78, 46.39], [-7.96, 5.88, 45.91], [-8.28, 4.27, 46.02], [-6.84, 8.04, 44.88], [-7.14, 10.24, 44.45], [-5.51, 6.92, 44.94], [-9.55, 11.27, 44.56], [-4.24, 7.92, 44.52], [-11.72, 9.6, 44.68], [-8.59, 4.04, 44.25], [-10.32, 9.98, 43.91], [-10.82, 5.94, 43.78], [-9.21, 8.76, 44.0], [-6.01, 6.13, 43.48], [-8.22, 6.57, 43.36], [-3.78, 9.27, 42.77], [-6.06, 9.42, 42.4], [-12.76, 7.02, 42.11], [-10.78, 10.11, 42.32], [-11.41, 6.07, 42.22], [-7.72, 4.96, 41.66], [-10.18, 6.69, 41.36], [-7.72, 7.7, 41.42], [-8.17, 11.26, 41.7], [-6.72, 8.92, 40.89], [-4.96, 5.43, 40.83], [-5.34, 7.95, 40.37], [-8.19, 5.31, 40.01], [-2.61, 8.87, 39.95], [-5.05, 10.46, 39.61], [-9.86, 10.33, 39.67], [-6.62, 5.26, 39.34], [-10.5, 8.82, 39.28], [-13.35, 6.18, 38.91], [-4.32, 8.67, 38.48], [-8.19, 11.9, 38.32], [-6.75, 9.3, 37.97], [-11.0, 6.57, 37.93], [-8.48, 7.18, 37.7], [-10.87, 9.17, 37.58], [-7.26, 8.05, 37.02], [-7.85, 3.91, 36.94], [-5.85, 7.22, 36.8], [-8.81, 11.44, 36.79], [-5.36, 4.85, 36.49], [-10.4, 7.57, 36.01], [-3.16, 7.63, 35.72], [-9.9, 5.2, 35.71], [-7.89, 8.51, 35.56], [-8.49, 4.37, 35.49], [-10.56, 9.9, 34.93], [-7.27, 5.24, 34.81], [-4.75, 5.85, 34.58], [-5.22, 9.77, 34.54], [-3.77, 7.17, 34.19], [-7.65, 10.4, 34.03], [-11.86, 6.25, 33.6], [-10.93, 10.25, 33.23], [-9.13, 7.16, 33.17], [-11.58, 8.75, 32.83], [-6.92, 8.62, 32.89], [-9.36, 10.2, 32.56], [-7.57, 7.11, 32.5], [-6.62, 11.12, 32.14], [-10.87, 6.99, 31.68], [-5.28, 10.19, 31.49], [-3.73, 7.54, 31.12], [-8.16, 4.92, 31.08], [-5.38, 5.44, 30.77], [-8.0, 7.51, 30.82], [-4.19, 6.34, 30.08], [-10.84, 8.74, 29.84], [-12.34, 5.58, 29.64], [-5.98, 9.67, 30.04], [-8.19, 9.8, 29.54], [-7.37, 5.98, 29.28], [-9.47, 5.77, 28.63], [-7.09, 3.56, 28.95], [-4.81, 6.91, 28.67], [-11.36, 9.16, 28.32], [-7.86, 8.06, 28.22], [-10.09, 10.06, 27.75], [-7.09, 10.51, 27.68], [-11.82, 7.91, 27.41], [-10.05, 5.26, 27.13], [-4.53, 8.87, 27.04], [-8.7, 4.37, 26.39], [-7.94, 8.45, 26.47], [-8.82, 7.15, 25.92], [-6.3, 7.86, 26.15]], "relaxed_positions_A": [[-11.36, 11.25, 7.51], [-9.47, 7.9, 7.37], [-11.35, 9.19, 8.25], [-9.46, 12.16, 8.27], [-7.57, 6.92, 8.98], [-9.46, 10.01, 9.09], [-9.46, 12.38, 10.52], [-11.36, 8.92, 10.61], [-9.46, 10.25, 11.31], [-11.36, 6.62, 11.38], [-9.46, 7.96, 12.08], [-7.57, 11.14, 12.16], [-11.36, 6.83, 13.65], [-9.47, 9.98, 13.71], [-11.36, 11.33, 14.4], [-9.47, 7.71, 14.5], [-7.57, 9.06, 15.19], [-9.47, 12.21, 15.25], [-9.47, 7.91, 16.75], [-11.36, 11.06, 16.81], [-9.47, 12.41, 17.5], [-11.36, 8.79, 17.6], [-9.47, 10.14, 18.29], [-11.36, 6.64, 18.35], [-11.36, 9.0, 19.83], [-9.45, 12.12, 19.93], [-11.35, 6.86, 20.56], [-9.46, 9.84, 20.64], [-7.49, 11.18, 21.36], [-9.45, 7.69, 21.43], [-9.52, 10.14, 22.78], [-15.08, 6.66, 23.01], [-9.53, 7.9, 23.7], [-11.35, 10.94, 23.69], [-9.42, 12.2, 24.55], [-7.65, 8.93, 24.21], [-7.57, 11.25, 7.51], [-5.68, 7.9, 7.37], [-7.57, 9.19, 8.25], [-9.46, 5.51, 8.27], [-3.79, 6.92, 8.98], [-5.68, 10.01, 9.09], [-9.46, 5.73, 10.52], [-7.57, 8.92, 10.61], [-5.68, 10.25, 11.31], [-7.57, 6.62, 11.38], [-5.68, 7.96, 12.08], [-7.57, 4.49, 12.16], [-7.57, 6.83, 13.65], [-5.68, 9.98, 13.71], [-7.57, 11.33, 14.4], [-5.68, 7.71, 14.5], [-3.79, 9.06, 15.19], [-9.47, 5.57, 15.25], [-5.68, 7.91, 16.75], [-7.57, 11.06, 16.81], [-9.47, 5.76, 17.5], [-7.57, 8.79, 17.6], [-5.68, 10.14, 18.29], [-7.57, 6.64, 18.35], [-7.56, 8.97, 19.84], [-9.47, 5.48, 19.88], [-7.57, 6.81, 20.6], [-5.64, 9.83, 20.72], [-7.58, 4.58, 21.37], [-5.7, 7.69, 21.45], [-5.53, 9.97, 22.97], [-11.47, 6.59, 22.88], [-5.74, 7.89, 23.76], [-7.64, 10.97, 23.58], [-9.66, 5.59, 24.17], [-3.78, 8.79, 24.96], [-7.57, 4.6, 7.51], [-1.89, 7.9, 7.37], [-3.78, 9.19, 8.25], [-5.68, 5.51, 8.27], [-0.0, 6.92, 8.98], [-5.68, 3.37, 9.09], [-5.68, 5.73, 10.52], [-3.78, 8.92, 10.61], [-5.68, 3.61, 11.31], [-3.79, 6.62, 11.38], [-1.89, 7.96, 12.08], [-3.79, 4.49, 12.16], [-3.79, 6.83, 13.65], [-5.68, 3.33, 13.71], [-7.57, 4.68, 14.4], [-1.89, 7.71, 14.5], [-3.79, 2.41, 15.19], [-5.68, 5.57, 15.25], [-1.89, 7.91, 16.75], [-7.57, 4.41, 16.81], [-5.68, 5.76, 17.5], [-3.79, 8.79, 17.6], [-5.68, 3.49, 18.29], [-3.79, 6.64, 18.35], [-3.76, 8.96, 19.87], [-5.63, 5.46, 19.93], [-3.79, 6.84, 20.62], [-5.71, 3.2, 20.76], [-3.8, 4.54, 21.52], [-1.88, 7.71, 21.54], [-5.84, 3.39, 23.02], [-7.49, 6.48, 23.1], [-1.86, 7.9, 23.82], [-7.65, 4.34, 23.97], [-5.58, 5.49, 24.66], [-3.77, 2.27, 24.39], [0.0, 4.6, 7.51], [-13.25, 7.9, 7.37], [0.0, 2.54, 8.25], [1.89, 5.51, 8.27], [-11.36, 6.92, 8.98], [1.9, 3.37, 9.09], [1.89, 5.73, 10.52], [0.0, 2.28, 10.61], [1.89, 3.61, 11.31], [-11.36, 13.27, 11.38], [-13.25, 7.96, 12.08], [-11.36, 11.14, 12.16], [0.0, 0.18, 13.65], [1.89, 3.33, 13.71], [0.0, 4.68, 14.4], [-13.25, 7.71, 14.5], [-11.36, 9.06, 15.19], [1.89, 5.57, 15.25], [-13.25, 7.91, 16.75], [0.0, 4.41, 16.81], [1.89, 5.76, 17.5], [0.0, 2.14, 17.6], [1.89, 3.49, 18.29], [-11.36, 13.29, 18.35], [-0.03, 2.35, 19.85], [1.88, 5.52, 19.88], [-0.01, 0.21, 20.6], [-13.28, 9.9, 20.66], [-11.43, 11.27, 21.37], [-13.26, 7.76, 21.37], [1.84, 3.44, 22.88], [0.0, 6.56, 23.12], [-13.16, 7.94, 23.61], [0.08, 4.37, 23.85], [2.04, 5.58, 24.47], [-11.35, 8.89, 24.39], [-3.78, 4.6, 7.51], [-1.89, 1.25, 7.37], [-3.78, 2.54, 8.25], [-1.89, 5.51, 8.27], [-0.0, 0.27, 8.98], [-1.89, 3.37, 9.09], [-1.89, 5.73, 10.52], [-3.78, 2.28, 10.61], [-1.89, 3.61, 11.31], [-0.0, 6.62, 11.38], [-1.89, 1.32, 12.08], [-0.0, 4.49, 12.16], [0.0, 6.83, 13.65], [-1.89, 3.33, 13.71], [-3.79, 4.68, 14.4], [-1.89, 1.06, 14.5], [0.0, 2.41, 15.19], [-1.89, 5.57, 15.25], [-1.89, 1.26, 16.75], [-3.79, 4.41, 16.81], [-1.89, 5.76, 17.5], [-3.79, 2.14, 17.6], [-1.89, 3.49, 18.29], [0.0, 6.64, 18.35], [-3.8, 2.36, 19.88], [-1.94, 5.49, 19.94], [-0.0, 6.86, 20.61], [-1.88, 3.22, 20.74], [-0.0, 4.63, 21.39], [-1.91, 1.07, 21.48], [-1.74, 3.41, 23.0], [-3.83, 6.68, 23.06], [-1.85, 1.27, 23.76], [-3.82, 4.31, 23.75], [-2.09, 5.61, 24.58], [0.27, 2.18, 24.72], [-0.47, 4.11, 46.36], [1.51, 5.86, 45.87], [1.19, 4.25, 45.99], [-1.16, 1.37, 44.85], [-1.45, 3.57, 44.42], [-14.97, 6.9, 44.9], [-3.86, 4.61, 44.53], [-13.7, 7.9, 44.48], [-6.04, 2.93, 44.65], [0.88, 4.02, 44.22], [-4.64, 3.32, 43.88], [-1.35, 5.92, 43.74], [-3.52, 2.1, 43.97], [3.46, 6.11, 43.45], [1.25, 6.55, 43.32], [-13.24, 9.25, 42.74], [-0.37, 2.75, 42.37], [-3.28, 7.0, 42.08], [-5.1, 3.45, 42.29], [-1.94, 6.05, 42.19], [1.75, 4.94, 41.63], [-0.71, 6.67, 41.32], [-2.04, 1.03, 41.39], [-2.49, 4.59, 41.67], [-1.04, 2.25, 40.86], [-10.63, 12.06, 40.8], [0.35, 1.29, 40.34], [1.28, 5.29, 39.97], [-12.07, 8.85, 39.91], [0.63, 3.79, 39.58], [-4.17, 3.66, 39.64], [2.85, 5.24, 39.31], [-4.82, 2.15, 39.25], [-3.88, 6.16, 38.88], [-13.78, 8.65, 38.44], [-2.51, 5.23, 38.29], [-1.06, 2.63, 37.93], [-1.53, 6.55, 37.89], [0.99, 7.16, 37.66], [-5.19, 2.51, 37.55], [-1.57, 1.38, 36.98], [1.62, 3.89, 36.91], [-0.16, 0.55, 36.77], [-3.13, 4.77, 36.76], [-11.03, 11.48, 36.46], [-0.93, 7.55, 35.98], [-12.62, 7.61, 35.69], [-0.43, 5.18, 35.68], [-2.21, 1.84, 35.52], [0.98, 4.35, 35.46], [-4.87, 3.23, 34.9], [2.2, 5.22, 34.78], [-10.42, 12.47, 34.55], [0.46, 3.11, 34.5], [-13.23, 7.15, 34.16], [-1.97, 3.73, 34.0], [-2.39, 6.23, 33.56], [-5.24, 3.59, 33.2], [0.34, 7.14, 33.14], [-2.11, 8.73, 32.8], [-1.23, 1.95, 32.86], [-3.68, 3.53, 32.53], [1.9, 7.09, 32.47], [-0.94, 4.46, 32.1], [-1.39, 6.94, 31.67], [0.41, 3.43, 31.55], [-13.31, 7.43, 31.12], [1.43, 4.69, 31.03], [-11.12, 11.95, 30.58], [1.47, 7.38, 30.8], [-13.76, 6.33, 29.97], [-5.01, 2.25, 30.2], [-2.77, 5.48, 29.82], [-0.25, 2.84, 30.12], [-2.5, 3.01, 29.83], [2.03, 5.69, 29.2], [-0.16, 5.41, 28.7], [-12.67, 10.16, 28.37], [-14.5, 6.96, 28.64], [-5.6, 2.83, 28.77], [-2.83, 1.25, 28.41], [-4.47, 3.88, 28.25], [-1.63, 3.51, 27.81], [-2.1, 8.27, 27.68], [-1.1, 5.19, 27.34], [0.16, 2.26, 26.89], [-0.04, 4.38, 26.21], [-3.28, 1.64, 26.76], [-0.23, 6.89, 26.19], [-1.68, 1.29, 26.12], [-6.15, 10.76, 46.36], [-7.96, 5.86, 45.87], [-8.27, 4.25, 45.99], [-6.84, 8.02, 44.85], [-7.13, 10.22, 44.42], [-5.5, 6.9, 44.9], [-9.54, 11.25, 44.53], [-4.24, 7.9, 44.48], [-11.72, 9.58, 44.65], [-8.58, 4.02, 44.22], [-10.32, 9.96, 43.88], [-10.82, 5.92, 43.74], [-9.2, 8.74, 43.97], [-6.0, 6.11, 43.45], [-8.21, 6.55, 43.32], [-3.77, 9.25, 42.74], [-6.05, 9.4, 42.37], [-12.75, 7.0, 42.08], [-10.78, 10.09, 42.29], [-11.41, 6.05, 42.19], [-7.71, 4.94, 41.63], [-10.18, 6.67, 41.32], [-7.72, 7.67, 41.39], [-8.17, 11.24, 41.67], [-6.71, 8.9, 40.86], [-4.95, 5.41, 40.8], [-5.33, 7.93, 40.34], [-8.18, 5.29, 39.97], [-2.6, 8.85, 39.91], [-5.05, 10.44, 39.58], [-9.85, 10.31, 39.64], [-6.62, 5.24, 39.31], [-10.5, 8.8, 39.25], [-13.34, 6.16, 38.88], [-4.31, 8.65, 38.44], [-8.19, 11.88, 38.29], [-6.74, 9.28, 37.93], [-10.99, 6.55, 37.89], [-8.48, 7.16, 37.66], [-10.87, 9.15, 37.55], [-7.25, 8.03, 36.98], [-7.85, 3.89, 36.91], [-5.84, 7.2, 36.77], [-8.81, 11.42, 36.76], [-5.35, 4.83, 36.46], [-10.39, 7.55, 35.98], [-3.15, 7.61, 35.69], [-9.9, 5.18, 35.68], [-7.89, 8.49, 35.52], [-8.49, 4.35, 35.46], [-10.55, 9.87, 34.9], [-7.27, 5.22, 34.78], [-4.75, 5.83, 34.55], [-5.22, 9.75, 34.5], [-3.77, 7.15, 34.16], [-7.65, 10.38, 34.0], [-11.86, 6.23, 33.56], [-10.92, 10.23, 33.2], [-9.13, 7.14, 33.14], [-11.58, 8.73, 32.8], [-6.91, 8.6, 32.86], [-9.36, 10.18, 32.53], [-7.56, 7.09, 32.47], [-6.62, 11.1, 32.1], [-10.87, 6.97, 31.64], [-5.27, 10.18, 31.47], [-3.71, 7.53, 31.07], [-8.14, 4.9, 31.06], [-5.38, 5.44, 30.74], [-8.01, 7.49, 30.79], [-4.18, 6.33, 30.04], [-10.81, 8.78, 29.9], [-12.34, 5.57, 29.61], [-5.94, 9.65, 30.02], [-8.17, 9.8, 29.52], [-7.38, 5.97, 29.25], [-9.48, 5.81, 28.6], [-7.08, 3.53, 28.94], [-4.79, 6.9, 28.62], [-11.31, 9.16, 28.36], [-7.82, 8.07, 28.2], [-10.01, 10.04, 27.79], [-7.09, 10.53, 27.66], [-11.72, 7.88, 27.46], [-10.05, 5.27, 27.11], [-4.51, 8.87, 27.03], [-8.68, 4.38, 26.39], [-7.91, 8.45, 26.45], [-8.8, 7.16, 25.9], [-6.27, 7.87, 26.12]], "largest_force_eV_per_A": 0.052}, "notes_on_the_results": {"warnings": ["Bi₂Se₃O₁₀'s bare levels, and so the dipole, are those of its partly filled plane, and may be far from a real surface's. So may the line-up, where the crystals hardly bond.", "The comparison with measurements had no search of the whole zone, and took every spin–orbit shift from r²SCAN, so it doesn't test how the edges of Bi₂Se₃O₁₀ are found here."]}, "run_times": ["structure search with the learned potential PET-MAD and D3 (360 atoms): 1,540 s on 16 vCPUs (Intel Xeon).", "r²SCAN+rVV10 potentials and edges of a bulk crystal in our DFT code, 2 runs (6 to 30 atoms): 11 to 12 s each on 16 vCPUs (AMD EPYC).", "HSE06 band edges of a bulk crystal in our DFT code (6 atoms): 9 s on 16 vCPUs (AMD EPYC).", "HSE06 band edges of a bulk crystal in our DFT code (30 atoms): 10 s on 60 vCPUs (AMD EPYC).", "r²SCAN+rVV10 relaxation of a slab in our DFT code, 3 runs (180 to 360 atoms): 193 to 1,706 s each on 16 vCPUs (AMD EPYC, Intel Xeon).", "r²SCAN+rVV10 single point of a slab in our DFT code (360 atoms): 964 s on 60 vCPUs (AMD EPYC).", "r²SCAN+rVV10 single point of a slab in our DFT code, 2 runs (180 atoms): 158 to 278 s each on 16 vCPUs (AMD EPYC, Intel Xeon).", "HSE06 band edges of YOF, at listed points and over the zone, in our DFT code (6 atoms): 13 s on 16 vCPUs (AMD EPYC).", "HSE06 band edges of Bi₂Se₃O₁₀, at listed points and over the zone, in our DFT code (30 atoms): 31 s on 16 vCPUs (Intel Xeon).", "HSE06 band edges of Bi₂Se₃O₁₀ over the zone, without and with spin–orbit coupling, each started from r²SCAN, in our DFT code (30 atoms): 659 s on 16 vCPUs (Intel Xeon)."]}